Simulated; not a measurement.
{"series": "W clusters on chlorinated monoclinic HfO₂(-111), with 2.3 terminal Cl and 6.9 bridging Cl per nm²", "what_changes": "the number of atoms", "about": "These values are gathered from the members' own records, and the series may have further members that aren't given here. A pair of members is compared in the methods that have both. The methods disagree on it if two put it in opposite orders, each by more than any stated margin, and it's otherwise too close to tell if one is within that margin. Signs are counted likewise. A percentage is null where the mean size is within the margin. Agreement between methods doesn't show that they're right.", "quantities": [{"quantity": "energy per atom over the bulk metal, in eV", "methods_and_checks": ["Slab DFT in our DFT code, on the lowest flat and heaped clusters that a search with learned potentials and DFT found. Each semilocal method relaxed those, and any hybrid's or VASP's values are single points. A positive binding is a gain. One that breaks or much stretches a bond of the slab counts as reacted, and is used only where no other was found, or where most clusters react. A cluster is heaped if an atom sits on top of others, or stands over 1.2 Å above one and clearly further from the slab, so an upright one counts. Any other is called flat, and can be tilted, puckered or even three-dimensional. Either may be a saddle. This method missed our own marks against measurements. In r²SCAN+rVV10, dimers' binding on metals had a median error of 47% (0.09 eV; always guessing the measured median gives 34%), too strong in 6 of 14, with the right sign in 10 of 11 changes over 0.1 eV. Lone atoms' binding, nearly all on metals, had a median error of 26% (0.53 eV; always guessing the measured median gives 15%), too strong in 21 of 26, with the right sign in 48 of 62 changes over 0.1 eV. Whether the flat cluster of six is the lower gave the observed wetting in 50 of 59 pairs, and wrongly said 'wets' in 9 and 'does not wet' in 0, while guessing that metals alone are wetted gets 50. No nitride, silica or passivated face was among these. The search can miss a form's lowest cluster, and the slab, its mesh or a sheet's cell can be too small. A search of twice the effort from another seed, on 25 random pairs whose surface mostly stays intact, ended over 0.1 eV lower for 8 of 129 structures and as much higher for 1 (by at most 1.2 eV, or 11% of that one's binding against free atoms). It found 6 forms that the first hadn't, and missed 3. With a denser mesh (and a metal one layer thicker) or a wider sheet, the binding per atom of 12 clusters of four against free atoms moved by at most 0.09 eV (2%). Heaped less flat moved by at most 0.11 eV (10% of its mean size), but for one case whose new search missed the lowest heap, by 2.0 eV."], "members": [{"member": "2 atoms", "note": "The surface reacts, and a lower structure may well have been missed.", "r²SCAN+rVV10": 4.34, "PBEsol": 4.02, "rev-vdW-DF2": 4.06}, {"member": "3 atoms", "note": "The surface reacts, and a lower structure may well have been missed.", "r²SCAN+rVV10": 3.5, "PBEsol": 3.3, "rev-vdW-DF2": 3.22}], "agreement": {"margin": 0.04, "all methods": {"on_each_member's_sign": {"agree": 2, "disagree": 0}, "on_each_pair's_order": {"agree": 1, "disagree": 0}}, "PBEsol against r²SCAN+rVV10": {"on_each_member's_sign": {"agree": 2, "disagree": 0}, "on_each_pair's_order": {"agree": 1, "disagree": 0}, "mean_difference": -0.26, "mean_absolute_difference_as_percent_of_the_mean_size": 6.6, "mean_absolute_difference_in_changes_between_members_as_percent_of_their_mean_size": 14.3}, "rev-vdW-DF2 against r²SCAN+rVV10": {"on_each_member's_sign": {"agree": 2, "disagree": 0}, "on_each_pair's_order": {"agree": 1, "disagree": 0}, "mean_difference": -0.28, "mean_absolute_difference_as_percent_of_the_mean_size": 7.1, "mean_absolute_difference_in_changes_between_members_as_percent_of_their_mean_size": 0.0}}}]}